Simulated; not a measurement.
{"property": "ideal shear strength", "host": "TaC", "host_structure": "rock-salt", "load": "shear on (1 1 0) along [1 -1 0]", "series": ["Ideal strengths of rock-salt TaC", "The ideal strength of rock-salt crystals in shear on (1 1 0) along [1 -1 0]"], "definition": "The crystal's (1 1 0) planes, whose normal is z, are sheared evenly towards [1 -1 0], which is x, with its atoms and the other five stresses relaxed. The ideal strength is the first peak of the true stress against the engineering strain, along a path that keeps the cell's periodicity and the symmetry that the load leaves. It is an upper bound for a crystal with no defects, and real ones usually fail far below it.", "method": "r²SCAN, PBEsol and RPBE each relaxed the crystal and followed its own path, in VASP 6.6.1 (a patched build), in a cell of 2 atoms with 6,859 k-points and Methfessel–Paxton smearing of 0.2 eV. All values are from plane waves to 600 eV and the PAW datasets Ta_sv_GW and C_GW_new. Stresses were corrected for the basis's Pulay stress. An optimiser of ours relaxed whatever the load's symmetry leaves free, until what was left should change the stress by about 1% or 0.02 GPa, though a point, even the peak, can be some 6% high where the crystal is about to give way. The highest point was then nudged, within that symmetry, and relaxed again more tightly. A fall of under 2% or 0.12 GPa isn't counted as a peak. The peak is the highest calculated point, so its strain can be off by half a step, and its stress can be about 2% low. The runs had no spin, and at the highest stress a start from parallel moments found no lower state. r²SCAN's path was tested near its highest stress, and further back if it was unstable there. The test took the phonons by finite displacements (Phonopy), at the 16 wavevectors of a supercell of 32 atoms with 216 k-points, and long waves in every direction from the elastic constants under that stress. It misses instabilities at other wavevectors, and any that has healed by that strain. Wavevectors are in the conventional cell's reciprocal vectors. A long wave's stiffness isn't given where a phonon at Γ is imaginary. There is no spin–orbit coupling, zero-point motion or temperature.", "known_errors": "On the cases calculated so far, the main method missed its check against published measurements, most of them taken from abstracts or at second hand: a crystal's lowest limit in shear differed from the stress at an indenter's first pop-in by 38% (1.9 GPa) at the median of 22 crystals, and was the higher in 12, and the order was right in 83% of the pairs whose measurements differ by over 30%. In a sample of cases, a finer k-mesh with less smearing moved most peaks by under 1%, but several metals' by up to 7%. Where a curve pauses, the mesh can also decide whether that pause counts as the first peak, and so change the value severalfold. Single points in a second code, our DFT code, on the same structures gave most peak stresses within 2%, and all over 1 GPa within 6%. A metal's first slope is less certain than its peak. ", "peak_stress_GPa": {"r2SCAN": 38.5, "PBEsol": 40.7, "RPBE": 34.8}, "agreement": "The methods span 5.9 GPa, or 16% of their mean size.", "strain_at_the_peak_percent": {"r2SCAN": 19.8, "PBEsol": 21.0, "RPBE": 19.4}, "how_the_path_ends": {"r2SCAN, PBEsol and RPBE": "The stress passes through a smooth peak."}, "earlier_instability": "In r²SCAN the path becomes unstable at about 7.8% strain and 22.2 GPa, which is 58% of its highest stress, by a soft phonon at q = (0.5, 0.5, 0). Beyond that the crystal would leave this path. It may fail there, or turn into a less symmetric form that carries more, which wasn't followed.", "peak_stress_over_modulus_under_this_load_r2SCAN": 0.115, "unstrained_crystal": {"space_group": "Fm-3m (225)", "conventional_cell_to_which_the_indices_refer": {"r2SCAN": {"a_ang": 4.462}, "PBEsol": {"a_ang": 4.441}, "RPBE": {"a_ang": 4.496}}, "modulus_under_this_load_from_the_elastic_constants_r2SCAN_GPa": 335, "the_same_from_a_parabola_through_the_path's_first_three_points_r2SCAN_GPa": 345, "structure_r2SCAN": {"cell_ang": [[-1.577, -2.231, 1.577], [1.577, -2.231, 1.577], [0.0, 0.0, 3.155]], "atoms_ang": ["Ta 0.000 0.000 0.000", "C 0.000 -2.231 3.155"]}}, "path_r2SCAN": {"columns": ["strain_percent", "stress_GPa", "energy_meV_per_atom", "volume_change_percent", "strain_along_z_percent", "the_Ta–C_bond_that_stretches_most_ang"], "rows": ["0.0 | 0.0 | 0.0 | 0.0 | 0.0 | 2.231", "1.4 | 4.65 | 2.3 | 0.0 | 0.0 | 2.247", "3.5 | 11.0 | 13.7 | 0.2 | 0.2 | 2.273", "7.0 | 20.4 | 51.7 | 0.8 | 0.7 | 2.32", "10.5 | 28.9 | 111.8 | 1.7 | 1.6 | 2.371", "14.0 | 34.8 | 189.3 | 3.0 | 3.0 | 2.428", "17.5 | 38.0 | 278.2 | 4.5 | 4.8 | 2.489", "19.8 | 38.5 | 338.3 | 5.6 | 6.3 | 2.529", "21.0 | 38.4 | 371.4 | 6.3 | 7.1 | 2.552", "22.8 | 37.6 | 417.9 | 7.2 | 8.4 | 2.585", "24.5 | 36.5 | 463.4 | 8.1 | 9.7 | 2.617"]}, "tests_of_stability_r2SCAN": {"columns": ["strain_percent", "lowest_phonon", "stiffness_of_the_softest_long_wave_GPa"], "rows": ["7.0 | 0.84 THz at q = (0.5, 0.5, 0) | 155.2", "10.5 | 1.63i THz at q = (0.5, 0, -0.5) | 129.9", "17.5 | 4.32i THz at Γ | –"]}, "path_PBEsol_strain_percent_and_stress_GPa": "0.0 0.0; 1.4 4.84; 3.5 11.6; 7.0 21.6; 10.5 30.6; 14.0 36.8; 17.5 40.3; 21.0 40.7; 22.8 40.0; 24.5 38.9", "path_RPBE_strain_percent_and_stress_GPa": "0.0 0.0; 1.4 4.25; 3.5 10.1; 7.0 18.8; 10.5 26.6; 14.0 31.8; 17.5 34.5; 19.4 34.8; 21.0 34.6; 22.8 33.9; 24.5 32.9", "at_the_highest_stress_r2SCAN": {"space_group": "C2/m (12)", "stresses_xx_yy_zz_yz_xz_xy_GPa_tension_positive": [0.0, -0.04, -0.02, 0.0, 38.5, 0.0], "bonds_in_the_cell_with_their_lengths_unstrained_and_here_ang": ["2 Ta–C: 2.23 to 2.53", "2 Ta–C: 2.23 to 2.21", "2 Ta–C: 2.23 to 2.10"], "structure": {"cell_ang": [[-1.27, -2.21, 1.677], [1.894, -2.21, 1.677], [0.623, 0.0, 3.353]], "atoms_ang": ["Ta 0.000 0.000 0.000", "C 0.623 -2.210 3.353"]}}, "run_times": ["r²SCAN relaxation of the crystal, in VASP (2 atoms): 151 s on 16 vCPUs (AMD EPYC).", "r²SCAN relaxations along the path, in VASP, 2 runs (2 atoms): 1,113 to 1,239 s each on 16 vCPUs (AMD EPYC, Intel Xeon).", "r²SCAN single point at the peak, and a trial of moments, in VASP (2 atoms): 487 s on 16 vCPUs (AMD EPYC).", "r²SCAN phonons and stiffness of the unstrained crystal, in VASP (32 atoms): 1,119 s on 32 vCPUs (AMD EPYC).", "r²SCAN phonons and stiffness of the strained crystal, in VASP, 3 runs (32 atoms): 3,388 to 7,018 s each on 32 vCPUs (AMD EPYC).", "PBEsol relaxation of the crystal, in VASP (2 atoms): 29 s on 16 vCPUs (AMD EPYC).", "PBEsol relaxations along the path, in VASP (2 atoms): 1,111 s on 16 vCPUs (Intel Xeon).", "RPBE relaxation of the crystal, in VASP (2 atoms): 34 s on 16 vCPUs (AMD EPYC).", "RPBE relaxations along the path, in VASP (2 atoms): 1,075 s on 16 vCPUs (AMD EPYC)."]}